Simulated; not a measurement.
{"material": "R-3 ZnSnF₆(01-12) on Pmc2₁ ScAlN₂(010) [wurtzite (10-10)]", "family": "junctions of semiconductors and insulators", "design": {"substrate": "ScAlN2", "film": "ZnSnF6", "fit": 1}, "method": "One abrupt interface between two stoichiometric slabs in vacuum, at 0 K, with the film strained to the substrate. Indices are on the axes of each space group's standard setting. Each crystal was relaxed beforehand in r²SCAN+rVV10 in VASP. The learned potential PET-MAD ranked its faces and endings, and with D3 chose the arrangement, and but for magnetic metals and some other magnets set the film's thinning and inner displacements and each slab's far face, which DFT holds as they are. r²SCAN+rVV10 in our DFT code (PAW, 480 eV, dipole correction) relaxed up to 6 Å on each side of the interface, and the same atoms of each slab alone, for up to three pairs of endings. The values are those of the pair with the highest work of separation less the cost of its two cuts, which is the potential's less what the bare slabs gain in DFT. Band edges are those of the unstrained bulk crystals in HSE06, plus any spin–orbit shift from r²SCAN in VASP, lined up by the atoms' potentials in each slab's middle, and followed to the interface along any field there.", "check_against_measurements": {"summary": "The valence offsets were compared with published measurements on 103 pairs, whatever face was measured, and the conduction offsets on 40, many of them derived from measured gaps. They were 0.91 and 0.93 eV off (root mean square). Half of the valence offsets were within 0.38 eV, but 19 missed by over 1 eV, and the worst by 3.9 eV. Sorted afterwards, those with a face that is said to be made neutral by a partly filled plane, or with a warning of a field, did no better than predicting no change, and those with a gap of over 6 eV were about 1.2 eV off. The work and the dipole are unchecked. About a fifth of the library was added after this comparison: most of its magnets, ordered alloys and semimetals, every crystal of over 24 atoms, and those with Pr, Nd or a noble gas.", "properties": {"valence offset": {"bar": "missed, with a mean error in a change of 0.92 eV, against a bar of 0.35 and 1.76 for predicting no change", "least_change_taken_as_resolved": "0.95 eV"}, "conduction offset": {"bar": "missed, with a mean error in a change of 0.70 eV, against a bar of 0.35 and 1.42 for predicting no change", "least_change_taken_as_resolved": "0.95 eV"}}}, "known_limit": "Our DFT code often warns that a k-mesh, which is shifted off Γ, lacks the crystal's symmetry. For 107 bulk crystals with that warning, the HSE06 gaps were within 0.1 eV of VASP's. Its effect on the slabs is untested.", "warnings": ["Under this face, ScAlN₂'s ordered cell has planes with unlike shares of Sc and Al, where a random alloy's are alike. So its bare levels and the values belong to this ordering and ending, and needn't be the alloy's.", "ScAlN₂ is a small ordered cell, which stands for a crystal whose mixed atoms are usually disordered. Its gap and band edges may differ from a random one's by a few tenths of an eV.", "Nothing tests how far the two crystals would react in time, or whether this interface could be grown. Other faces, endings or oxygen contents can give very different values."], "caution": "Some of these results are doubtful; see the notes after them.", "substrate": {"formula": "ScAlN2", "space_group": "Pmc2_1", "lattice_lengths_A": [3.322, 5.916, 4.934], "face": "(010)", "cells_in_the_ending": 1, "outer_planes_before_relaxing": "ScN, AlN at 1.0 Å, AlN at 2.8 Å", "on_the_relaxed_bare_face": "each element's outermost atom lies at a depth of 0.0 Å for Sc, 0.0 Å for N and 0.9 Å for Al", "hse06_gap_eV": 4.21, "r2scan_rvv10_gap_without_spin_orbit_coupling_eV": 3.37, "spin_orbit_coupling_included": false, "bare_ionisation_energy_eV": 4.51, "bare_electron_affinity_eV": 0.3}, "film": {"formula": "ZnSnF6", "space_group": "R-3", "lattice_lengths_A": [5.0, 5.0, 13.991], "face": "(01-12)", "cells_in_the_ending": 1, "outer_planes_before_relaxing": "F, F₂ at 1.3 Å, ZnSn at 1.8 Å, F₂ at 2.4 Å (the cut goes through a plane of F₂, and leaves it partly filled, with F)", "on_the_relaxed_bare_face": "each element's outermost atom lies at a depth of 0.0 Å for F, 1.7 Å for Sn and 2.0 Å for Zn", "note": "The lattice lengths are the unstrained crystal's, and the bare levels the strained film's.", "hse06_gap_eV": 6.33, "r2scan_rvv10_gap_without_spin_orbit_coupling_eV": 4.55, "spin_orbit_coupling_included": true, "bare_ionisation_energy_eV": 11.95, "bare_electron_affinity_eV": 5.63}, "fit": "3 cells of ZnSnF₆(01-12) on 5 of ScAlN₂(010), with [2-1-10] along [001], in 81.9 Å² and 280 atoms; the film is strained by +0.9% and −1.3% in the plane and +0.2% along its normal", "values": {"valence_offset_eV": -5.49, "conduction_offset_eV": -3.38, "work_of_separation_J_per_m2": 0.79, "shortest_distance_across_A": 2.08, "interface_dipole_eV": 1.94, "alignment": "staggered (type II), with the lower conduction edge in ZnSnF₆ and the higher valence edge in ScAlN₂"}, "standard_errors": {"valence_offset_eV": 0.2, "conduction_offset_eV": 0.2, "interface_dipole_eV": 0.2}, "definitions": {"valence_offset_eV": "The film's valence edge less the substrate's.", "conduction_offset_eV": "The film's conduction edge less the substrate's.", "work_of_separation_J_per_m2": "The energy to part the interface into two relaxed slabs, with the film still strained.", "shortest_distance_across_A": "The shortest distance between an atom of the substrate and one of the film.", "interface_dipole_eV": "How far joining raises the film's levels against the substrate's, from where a common vacuum level puts them.", "standard_errors": "Rough allowances for tied endings, a field in a slab, charge in r²SCAN's bands or a semimetal's gap on the k-mesh. They aren't statistical, and leave out the method's own error."}, "search": ["the learned potential PET-MAD, with D3's dispersion, relaxed 32 placings, and has a work of separation of 1.20 J/m² for this one", "ScAlN₂ ends, before relaxing and in one cell of its face, in ScN, AlN at 1.0 Å, AlN at 2.8 Å", "ZnSnF₆ ends, before relaxing and in one cell of its face, in F, F₂ at 1.3 Å, ZnSn at 1.8 Å, F₂ at 2.4 Å (the cut goes through a plane of F₂, and leaves it partly filled, with F)", "ScAlN₂'s indices are on its ordered cell's axes, and its (010) is the (10-10) face of its parent wurtzite"], "other_endings": [], "bonding": "shortest distance across 2.08 Å (F–Sc, the film's atom first); contacts within 1.17 times their covalent radii and 0.7 Å of both atoms' shortest: F–Sc 6.1 per nm² at 2.08–2.50 Å", "structure": {"cell_A": [[0.0, 4.934, 0.0], [-16.609, 0.0, 0.0], [0.0, 0.0, 56.0]], "symbols": "Sc N Al N N Al N Sc Sc N Al N N Al N Sc Sc N Al N N Al N Sc Sc N Al N N Al N Sc Sc N Al N N Al N Sc Sc N Al N N Al N Sc Sc N Al N N Al N Sc Sc N Al N N Al N Sc Sc N Al N N Al N Sc Sc N Al N N Al N Sc Sc N Al N N Al N Sc Sc N Al N N Al N Sc Sc N Al N N Al N Sc Sc N Al N N Al N Sc Sc N Al N N Al N Sc Sc N Al N N Al N Sc Sc N Al N N Al N Sc Sc N Al N N Al N Sc Sc N Al N N Al N Sc Sc N Al N N Al N Sc F F F Zn Sn F F F F F F Zn Sn F F F F F F Zn Sn F F F F F F Zn Sn F F F F F F Zn Sn F F F F F F Zn Sn F F F F F F Zn Sn F F F F F F Zn Sn F F F F F F Zn Sn F F F F F F Zn Sn F F F F F F Zn Sn F F F F F F Zn Sn F F F F F F Zn Sn F F F F F F Zn Sn F F F F F F Zn Sn F F F", "substrate_atoms": 160, "positions_from_the_learned_potential_A": [[-13.29, 4.9, 7.1], [-13.29, 2.86, 7.13], [-11.63, 2.43, 7.97], [-11.63, 0.51, 8.11], [-11.63, 2.97, 9.78], [-11.63, 4.84, 9.9], [-13.29, 0.31, 10.81], [-13.29, 2.47, 10.85], [-13.29, 0.0, 12.92], [-13.29, 2.77, 12.97], [-11.63, 2.38, 13.9], [-11.63, 0.5, 14.02], [-11.63, 2.96, 15.67], [-11.63, 4.84, 15.79], [-13.29, 0.31, 16.71], [-13.29, 2.47, 16.76], [-13.29, 0.0, 18.84], [-13.29, 2.77, 18.89], [-11.63, 2.38, 19.81], [-11.63, 0.5, 19.93], [-11.63, 2.96, 21.58], [-11.63, 4.84, 21.7], [-13.29, 0.31, 22.63], [-13.29, 2.47, 22.68], [-13.28, 0.01, 24.75], [-13.28, 2.77, 24.78], [-11.63, 2.38, 25.74], [-11.63, 0.5, 25.81], [-11.63, 2.98, 27.52], [-11.63, 4.9, 27.63], [-13.29, 0.42, 28.42], [-13.32, 2.45, 28.56], [-9.97, 4.9, 7.1], [-9.97, 2.86, 7.13], [-8.31, 2.43, 7.97], [-8.31, 0.51, 8.11], [-8.31, 2.97, 9.78], [-8.31, 4.84, 9.9], [-9.97, 0.31, 10.81], [-9.97, 2.47, 10.85], [-9.97, 0.0, 12.92], [-9.97, 2.77, 12.97], [-8.3, 2.38, 13.9], [-8.3, 0.5, 14.02], [-8.3, 2.96, 15.67], [-8.3, 4.84, 15.79], [-9.97, 0.31, 16.71], [-9.97, 2.47, 16.76], [-9.97, 0.0, 18.84], [-9.97, 2.77, 18.89], [-8.3, 2.38, 19.81], [-8.3, 0.5, 19.93], [-8.3, 2.96, 21.58], [-8.3, 4.84, 21.7], [-9.97, 0.31, 22.63], [-9.97, 2.47, 22.68], [-9.97, 0.01, 24.75], [-9.97, 2.77, 24.78], [-8.31, 2.38, 25.7], [-8.31, 0.5, 25.81], [-8.3, 2.99, 27.45], [-8.31, 4.91, 27.63], [-9.97, 0.42, 28.43], [-9.93, 2.45, 28.55], [-6.65, 4.9, 7.1], [-6.65, 2.86, 7.13], [-4.99, 2.43, 7.97], [-4.99, 0.51, 8.11], [-4.99, 2.97, 9.78], [-4.99, 4.84, 9.9], [-6.65, 0.31, 10.81], [-6.65, 2.47, 10.85], [-6.64, 0.0, 12.92], [-6.64, 2.77, 12.97], [-4.98, 2.38, 13.9], [-4.98, 0.5, 14.02], [-4.98, 2.96, 15.67], [-4.98, 4.84, 15.79], [-6.64, 0.31, 16.71], [-6.64, 2.47, 16.76], [-6.64, 0.0, 18.84], [-6.64, 2.77, 18.89], [-4.98, 2.38, 19.81], [-4.98, 0.5, 19.93], [-4.98, 2.96, 21.58], [-4.98, 4.84, 21.7], [-6.64, 0.31, 22.63], [-6.64, 2.47, 22.68], [-6.65, 0.0, 24.74], [-6.65, 2.77, 24.77], [-5.01, 2.38, 25.73], [-5.01, 0.5, 25.8], [-5.05, 2.97, 27.5], [-5.02, 4.89, 27.62], [-6.66, 0.42, 28.48], [-6.71, 2.47, 28.6], [-3.33, 4.9, 7.1], [-3.33, 2.86, 7.13], [-1.67, 2.43, 7.97], [-1.67, 0.51, 8.11], [-1.67, 2.97, 9.78], [-1.67, 4.84, 9.9], [-3.33, 0.31, 10.81], [-3.33, 2.47, 10.85], [-3.32, 0.0, 12.92], [-3.32, 2.77, 12.97], [-1.66, 2.38, 13.9], [-1.66, 0.5, 14.02], [-1.66, 2.96, 15.67], [-1.66, 4.84, 15.79], [-3.32, 0.31, 16.71], [-3.32, 2.47, 16.76], [-3.32, 0.0, 18.84], [-3.32, 2.77, 18.89], [-1.66, 2.38, 19.81], [-1.66, 0.5, 19.93], [-1.66, 2.96, 21.58], [-1.66, 4.84, 21.7], [-3.32, 0.31, 22.63], [-3.32, 2.47, 22.68], [-3.32, 0.01, 24.77], [-3.32, 2.77, 24.81], [-1.64, 2.38, 25.73], [-1.64, 0.5, 25.8], [-1.6, 2.97, 27.51], [-1.63, 4.89, 27.62], [-3.32, 0.39, 28.32], [-3.33, 2.41, 28.47], [-0.01, 4.9, 7.1], [-0.01, 2.86, 7.13], [-14.95, 2.43, 7.97], [-14.95, 0.51, 8.11], [-14.95, 2.97, 9.78], [-14.95, 4.84, 9.9], [-0.0, 0.31, 10.81], [-0.0, 2.47, 10.85], [0.0, 0.0, 12.92], [0.0, 2.77, 12.97], [-14.95, 2.38, 13.9], [-14.95, 0.5, 14.02], [-14.95, 2.96, 15.67], [-14.95, 4.84, 15.79], [0.0, 0.31, 16.71], [0.0, 2.47, 16.76], [0.0, 0.0, 18.84], [0.0, 2.77, 18.89], [-14.95, 2.38, 19.81], [-14.95, 0.5, 19.93], [-14.95, 2.96, 21.58], [-14.95, 4.84, 21.7], [0.0, 0.31, 22.63], [0.0, 2.47, 22.68], [-16.6, 0.0, 24.74], [-16.6, 2.77, 24.77], [-14.95, 2.38, 25.7], [-14.95, 0.5, 25.8], [-14.95, 2.99, 27.46], [-14.94, 4.91, 27.62], [-16.59, 0.42, 28.47], [-16.54, 2.47, 28.59], [-12.17, 3.74, 48.9], [-14.04, 2.03, 47.66], [-0.19, 1.38, 47.6], [-15.14, 0.57, 46.96], [-12.35, 3.0, 47.16], [-13.48, 4.55, 46.57], [-16.18, 3.88, 46.56], [-12.56, 2.34, 45.29], [-15.33, 1.34, 45.14], [-11.72, 4.63, 43.91], [-14.52, 3.91, 43.9], [-12.8, 3.02, 43.35], [-15.57, 0.56, 43.35], [-16.6, 2.15, 42.82], [-13.87, 1.42, 42.8], [-15.81, 4.76, 41.53], [-13.02, 3.75, 41.49], [-14.96, 2.16, 40.22], [-12.23, 1.43, 40.2], [-16.03, 0.56, 39.66], [-13.27, 3.02, 39.66], [-14.3, 4.62, 39.13], [-11.57, 3.89, 39.11], [-13.51, 2.3, 37.84], [-16.26, 1.28, 37.8], [-12.66, 4.63, 36.53], [-15.47, 3.89, 36.51], [-13.74, 3.01, 36.02], [-16.5, 0.56, 36.01], [-12.04, 2.11, 35.36], [-14.85, 1.44, 35.34], [-0.11, 4.71, 34.18], [-13.93, 3.75, 34.05], [-15.99, 2.24, 32.7], [-13.16, 1.49, 32.46], [-0.41, 0.55, 32.42], [-14.27, 3.13, 32.24], [-15.31, 4.75, 31.76], [-12.56, 3.95, 31.56], [-14.66, 2.6, 30.35], [-6.64, 3.74, 48.9], [-8.5, 2.03, 47.66], [-11.27, 1.38, 47.6], [-9.61, 0.57, 46.96], [-6.82, 3.0, 47.16], [-7.94, 4.55, 46.57], [-10.64, 3.88, 46.56], [-7.02, 2.34, 45.29], [-9.8, 1.34, 45.14], [-6.18, 4.63, 43.91], [-8.99, 3.91, 43.9], [-7.26, 3.02, 43.35], [-10.03, 0.56, 43.35], [-11.06, 2.15, 42.82], [-8.34, 1.42, 42.8], [-10.27, 4.76, 41.53], [-7.48, 3.75, 41.49], [-9.42, 2.16, 40.22], [-6.7, 1.43, 40.2], [-10.5, 0.56, 39.66], [-7.73, 3.02, 39.66], [-8.76, 4.62, 39.13], [-6.04, 3.89, 39.11], [-7.97, 2.3, 37.84], [-10.72, 1.28, 37.8], [-7.12, 4.63, 36.53], [-9.93, 3.89, 36.51], [-8.2, 3.01, 36.02], [-10.97, 0.56, 36.0], [-6.51, 2.1, 35.35], [-9.32, 1.45, 35.33], [-11.2, 4.77, 34.13], [-8.47, 3.74, 34.07], [-10.38, 2.18, 32.4], [-7.62, 1.45, 32.61], [-11.45, 0.49, 32.31], [-8.62, 3.12, 32.23], [-9.73, 4.67, 31.66], [-6.89, 3.98, 31.72], [-8.55, 2.58, 30.31], [-1.1, 3.74, 48.9], [-2.96, 2.03, 47.66], [-5.73, 1.38, 47.6], [-4.07, 0.57, 46.96], [-1.28, 3.0, 47.16], [-2.41, 4.55, 46.57], [-5.11, 3.88, 46.56], [-1.48, 2.34, 45.29], [-4.26, 1.34, 45.14], [-0.65, 4.63, 43.91], [-3.45, 3.91, 43.9], [-1.73, 3.02, 43.35], [-4.49, 0.56, 43.35], [-5.53, 2.15, 42.82], [-2.8, 1.42, 42.8], [-4.74, 4.76, 41.53], [-1.95, 3.75, 41.49], [-3.89, 2.16, 40.22], [-1.16, 1.43, 40.2], [-4.96, 0.56, 39.66], [-2.19, 3.02, 39.66], [-3.23, 4.62, 39.13], [-0.5, 3.89, 39.11], [-2.44, 2.3, 37.84], [-5.18, 1.28, 37.8], [-1.59, 4.63, 36.53], [-4.4, 3.89, 36.51], [-2.66, 3.01, 36.04], [-5.43, 0.56, 36.02], [-0.97, 2.11, 35.36], [-3.78, 1.45, 35.35], [-5.66, 4.7, 34.19], [-2.86, 3.85, 34.15], [-4.9, 2.27, 32.83], [-2.1, 1.52, 32.7], [-5.87, 0.59, 32.45], [-3.18, 3.16, 32.36], [-4.18, 4.78, 31.8], [-1.49, 3.99, 31.66], [-3.54, 2.49, 30.56]], "relaxed_positions_A": [[-13.29, 4.9, 7.1], [-13.29, 2.86, 7.13], [-11.63, 2.43, 7.97], [-11.63, 0.51, 8.11], [-11.63, 2.97, 9.78], [-11.63, 4.84, 9.9], [-13.29, 0.31, 10.81], [-13.29, 2.47, 10.85], [-13.29, 0.0, 12.92], [-13.29, 2.77, 12.97], [-11.63, 2.38, 13.9], [-11.63, 0.5, 14.02], [-11.63, 2.96, 15.67], [-11.63, 4.84, 15.79], [-13.29, 0.31, 16.71], [-13.29, 2.47, 16.76], [-13.29, 0.0, 18.84], [-13.29, 2.77, 18.89], [-11.63, 2.38, 19.81], [-11.63, 0.5, 19.93], [-11.63, 2.96, 21.58], [-11.63, 4.84, 21.7], [-13.29, 0.31, 22.63], [-13.29, 2.47, 22.68], [-13.29, 0.0, 24.75], [-13.28, 2.78, 24.79], [-11.63, 2.38, 25.73], [-11.63, 0.5, 25.82], [-11.63, 2.97, 27.52], [-11.63, 4.87, 27.62], [-13.28, 0.4, 28.43], [-13.32, 2.45, 28.55], [-9.97, 4.9, 7.1], [-9.97, 2.86, 7.13], [-8.31, 2.43, 7.97], [-8.31, 0.51, 8.11], [-8.31, 2.97, 9.78], [-8.31, 4.84, 9.9], [-9.97, 0.31, 10.81], [-9.97, 2.47, 10.85], [-9.97, 0.0, 12.92], [-9.97, 2.77, 12.97], [-8.3, 2.38, 13.9], [-8.3, 0.5, 14.02], [-8.3, 2.96, 15.67], [-8.3, 4.84, 15.79], [-9.97, 0.31, 16.71], [-9.97, 2.47, 16.76], [-9.97, 0.0, 18.84], [-9.97, 2.77, 18.89], [-8.3, 2.38, 19.81], [-8.3, 0.5, 19.93], [-8.3, 2.96, 21.58], [-8.3, 4.84, 21.7], [-9.97, 0.31, 22.63], [-9.97, 2.47, 22.68], [-9.97, 0.0, 24.75], [-9.97, 2.78, 24.79], [-8.3, 2.37, 25.7], [-8.3, 0.5, 25.82], [-8.29, 2.97, 27.46], [-8.3, 4.88, 27.63], [-9.97, 0.4, 28.42], [-9.93, 2.44, 28.53], [-6.65, 4.9, 7.1], [-6.65, 2.86, 7.13], [-4.99, 2.43, 7.97], [-4.99, 0.51, 8.11], [-4.99, 2.97, 9.78], [-4.99, 4.84, 9.9], [-6.65, 0.31, 10.81], [-6.65, 2.47, 10.85], [-6.64, 0.0, 12.92], [-6.64, 2.77, 12.97], [-4.98, 2.38, 13.9], [-4.98, 0.5, 14.02], [-4.98, 2.96, 15.67], [-4.98, 4.84, 15.79], [-6.64, 0.31, 16.71], [-6.64, 2.47, 16.76], [-6.64, 0.0, 18.84], [-6.64, 2.77, 18.89], [-4.98, 2.38, 19.81], [-4.98, 0.5, 19.93], [-4.98, 2.96, 21.58], [-4.98, 4.84, 21.7], [-6.64, 0.31, 22.63], [-6.64, 2.47, 22.68], [-6.65, -0.0, 24.74], [-6.65, 2.78, 24.78], [-5.01, 2.38, 25.72], [-5.0, 0.5, 25.82], [-5.05, 2.96, 27.51], [-5.02, 4.87, 27.62], [-6.65, 0.41, 28.49], [-6.7, 2.47, 28.61], [-3.33, 4.9, 7.1], [-3.33, 2.86, 7.13], [-1.67, 2.43, 7.97], [-1.67, 0.51, 8.11], [-1.67, 2.97, 9.78], [-1.67, 4.84, 9.9], [-3.33, 0.31, 10.81], [-3.33, 2.47, 10.85], [-3.32, 0.0, 12.92], [-3.32, 2.77, 12.97], [-1.66, 2.38, 13.9], [-1.66, 0.5, 14.02], [-1.66, 2.96, 15.67], [-1.66, 4.84, 15.79], [-3.32, 0.31, 16.71], [-3.32, 2.47, 16.76], [-3.32, 0.0, 18.84], [-3.32, 2.77, 18.89], [-1.66, 2.38, 19.81], [-1.66, 0.5, 19.93], [-1.66, 2.96, 21.58], [-1.66, 4.84, 21.7], [-3.32, 0.31, 22.63], [-3.32, 2.47, 22.68], [-3.32, 0.01, 24.77], [-3.32, 2.78, 24.82], [-1.63, 2.38, 25.73], [-1.64, 0.5, 25.83], [-1.58, 2.96, 27.52], [-1.62, 4.87, 27.63], [-3.32, 0.36, 28.33], [-3.33, 2.41, 28.44], [-0.01, 4.9, 7.1], [-0.01, 2.86, 7.13], [-14.95, 2.43, 7.97], [-14.95, 0.51, 8.11], [-14.95, 2.97, 9.78], [-14.95, 4.84, 9.9], [-0.0, 0.31, 10.81], [-0.0, 2.47, 10.85], [0.0, 0.0, 12.92], [0.0, 2.77, 12.97], [-14.95, 2.38, 13.9], [-14.95, 0.5, 14.02], [-14.95, 2.96, 15.67], [-14.95, 4.84, 15.79], [0.0, 0.31, 16.71], [0.0, 2.47, 16.76], [0.0, 0.0, 18.84], [0.0, 2.77, 18.89], [-14.95, 2.38, 19.81], [-14.95, 0.5, 19.93], [-14.95, 2.96, 21.58], [-14.95, 4.84, 21.7], [0.0, 0.31, 22.63], [0.0, 2.47, 22.68], [-16.6, 0.0, 24.74], [-16.6, 2.78, 24.78], [-14.95, 2.38, 25.7], [-14.95, 0.5, 25.82], [-14.96, 2.97, 27.47], [-14.95, 4.89, 27.64], [-16.59, 0.41, 28.51], [-16.54, 2.48, 28.61], [-12.19, 3.77, 48.85], [-14.05, 2.05, 47.61], [-0.21, 1.41, 47.55], [-15.16, 0.6, 46.91], [-12.37, 3.03, 47.11], [-13.49, 4.57, 46.52], [-16.19, 3.9, 46.51], [-12.57, 2.37, 45.24], [-15.35, 1.37, 45.09], [-11.73, 4.66, 43.86], [-14.53, 3.93, 43.85], [-12.81, 3.05, 43.3], [-15.58, 0.58, 43.31], [-16.61, 2.18, 42.77], [-13.89, 1.44, 42.75], [-15.82, 4.79, 41.48], [-13.03, 3.78, 41.44], [-14.97, 2.19, 40.17], [-12.25, 1.45, 40.15], [-16.05, 0.58, 39.61], [-13.28, 3.05, 39.61], [-14.31, 4.65, 39.08], [-11.59, 3.91, 39.06], [-13.52, 2.32, 37.79], [-16.27, 1.31, 37.75], [-12.67, 4.65, 36.48], [-15.48, 3.92, 36.46], [-13.75, 3.05, 35.92], [-16.52, 0.58, 35.93], [-12.03, 2.16, 35.35], [-14.83, 1.45, 35.33], [-0.15, 4.78, 34.1], [-13.95, 3.76, 34.02], [-16.0, 2.24, 32.65], [-13.16, 1.47, 32.49], [-0.4, 0.55, 32.24], [-14.27, 3.11, 32.18], [-15.27, 4.76, 31.71], [-12.55, 3.91, 31.5], [-14.69, 2.56, 30.3], [-6.65, 3.77, 48.85], [-8.51, 2.05, 47.61], [-11.28, 1.41, 47.55], [-9.62, 0.6, 46.91], [-6.83, 3.03, 47.11], [-7.96, 4.57, 46.52], [-10.65, 3.9, 46.51], [-7.03, 2.37, 45.24], [-9.81, 1.37, 45.09], [-6.2, 4.66, 43.86], [-9.0, 3.93, 43.85], [-7.27, 3.05, 43.3], [-10.04, 0.58, 43.31], [-11.07, 2.18, 42.77], [-8.35, 1.44, 42.75], [-10.29, 4.79, 41.48], [-7.5, 3.78, 41.44], [-9.43, 2.19, 40.17], [-6.71, 1.45, 40.15], [-10.51, 0.58, 39.61], [-7.74, 3.05, 39.61], [-8.77, 4.65, 39.08], [-6.05, 3.91, 39.06], [-7.99, 2.32, 37.79], [-10.73, 1.31, 37.75], [-7.13, 4.65, 36.48], [-9.95, 3.92, 36.46], [-8.21, 3.05, 35.93], [-10.98, 0.58, 35.93], [-6.49, 2.16, 35.36], [-9.31, 1.45, 35.32], [-11.21, 4.79, 34.08], [-8.47, 3.77, 34.04], [-10.39, 2.18, 32.43], [-7.62, 1.46, 32.64], [-11.45, 0.49, 32.21], [-8.63, 3.11, 32.18], [-9.72, 4.67, 31.62], [-6.88, 3.94, 31.67], [-8.56, 2.52, 30.28], [-1.11, 3.77, 48.85], [-2.98, 2.05, 47.61], [-5.74, 1.41, 47.55], [-4.08, 0.6, 46.91], [-1.29, 3.03, 47.11], [-2.42, 4.57, 46.52], [-5.12, 3.9, 46.51], [-1.5, 2.37, 45.24], [-4.27, 1.37, 45.09], [-0.66, 4.66, 43.86], [-3.46, 3.93, 43.85], [-1.74, 3.05, 43.3], [-4.51, 0.58, 43.31], [-5.54, 2.18, 42.77], [-2.81, 1.44, 42.75], [-4.75, 4.79, 41.48], [-1.96, 3.78, 41.44], [-3.9, 2.19, 40.17], [-1.17, 1.45, 40.15], [-4.97, 0.58, 39.61], [-2.21, 3.05, 39.61], [-3.24, 4.65, 39.08], [-0.51, 3.91, 39.06], [-2.45, 2.32, 37.79], [-5.2, 1.31, 37.75], [-1.6, 4.65, 36.48], [-4.41, 3.92, 36.46], [-2.67, 3.04, 35.95], [-5.44, 0.58, 35.94], [-0.95, 2.16, 35.36], [-3.76, 1.45, 35.35], [-5.67, 4.75, 34.13], [-2.86, 3.84, 34.09], [-4.89, 2.26, 32.83], [-2.09, 1.51, 32.62], [-5.89, 0.6, 32.31], [-3.18, 3.15, 32.28], [-4.17, 4.78, 31.75], [-1.49, 3.95, 31.56], [-3.64, 2.45, 30.5]], "largest_force_eV_per_A": 0.027}, "notes_on_the_results": {"warnings": ["The slab of ZnSnF₆ carries a field, by which its levels are put 0.17 eV lower at the interface than in its middle. The values are less sure for that.", "ZnSnF₆'s bare levels, and so the dipole, are those of its partly filled plane, and may be far from a real surface's. So may the line-up, where the crystals hardly bond.", "In r²SCAN's narrower gaps the two crystals' bands overlap, so charge that passes between them may make the offsets too small."]}, "run_times": ["structure search with the learned potential PET-MAD and D3 (280 atoms): 686 s on 16 vCPUs (AMD EPYC).", "r²SCAN+rVV10 potentials and edges of a bulk crystal in our DFT code, 2 runs (8 atoms): 4 s each on 16 vCPUs (AMD EPYC).", "HSE06 band edges of a bulk crystal in our DFT code, 2 runs (8 atoms): 5 to 13 s each on 16 vCPUs (AMD EPYC).", "r²SCAN+rVV10 relaxation of a slab in our DFT code, 3 runs (120 to 280 atoms): 155 to 3,496 s each on 16 vCPUs (AMD EPYC, Intel Xeon).", "r²SCAN+rVV10 single point of a slab in our DFT code, 3 runs (120 to 280 atoms): 113 to 413 s each on 16 vCPUs (AMD EPYC, Intel Xeon)."]}